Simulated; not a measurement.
{"series": "Fe clusters on Co(0001)", "what_changes": "the number of atoms", "about": "These values are gathered from the members' own records, and the series may have further members that aren't given here. A pair of members is compared in the methods that have both. The methods disagree on it if two put it in opposite orders, each by more than any stated margin, and it's otherwise too close to tell if one is within that margin. Signs are counted likewise. A percentage is null where the mean size is within the margin. Agreement between methods doesn't show that they're right.", "quantities": [{"quantity": "binding of the last atom, against a lone adatom, in eV", "methods_and_checks": ["Slab DFT in our DFT code, on the lowest flat and heaped clusters that a search with learned potentials and DFT found. Each semilocal method relaxed those, and any hybrid's or VASP's values are single points. A positive binding is a gain. One that breaks or much stretches a bond of the slab counts as reacted, and is used only where no other was found, or where most clusters react. A cluster is heaped if an atom sits on top of others, or stands over 1.2 Å above one and clearly further from the slab, so an upright one counts. Any other is called flat, and can be tilted, puckered or even three-dimensional. Either may be a saddle. This method missed our own marks against measurements. In r²SCAN+rVV10, dimers' binding on metals had a median error of 47% (0.09 eV; always guessing the measured median gives 34%), too strong in 6 of 14, with the right sign in 10 of 11 changes over 0.1 eV. Lone atoms' binding, nearly all on metals, had a median error of 26% (0.53 eV; always guessing the measured median gives 15%), too strong in 21 of 26, with the right sign in 48 of 62 changes over 0.1 eV. Whether the flat cluster of six is the lower gave the observed wetting in 50 of 59 pairs, and wrongly said 'wets' in 9 and 'does not wet' in 0, while guessing that metals alone are wetted gets 50. No nitride, silica or passivated face was among these. The search can miss a form's lowest cluster, and the slab, its mesh or a sheet's cell can be too small. A search of twice the effort from another seed, on 25 random pairs whose surface mostly stays intact, ended over 0.1 eV lower for 8 of 129 structures and as much higher for 1 (by at most 1.2 eV, or 11% of that one's binding against free atoms). It found 6 forms that the first hadn't, and missed 3. With a denser mesh (and a metal one layer thicker) or a wider sheet, the binding per atom of 12 clusters of four against free atoms moved by at most 0.09 eV (2%). Heaped less flat moved by at most 0.11 eV (10% of its mean size), but for one case whose new search missed the lowest heap, by 2.0 eV."], "members": [{"member": "2 atoms", "RPBE": 0.14, "r²SCAN+rVV10": 0.14}, {"member": "3 atoms", "RPBE": 0.42, "r²SCAN+rVV10": 0.49}, {"member": "4 atoms", "RPBE": 0.37, "r²SCAN+rVV10": 0.33}, {"member": "5 atoms", "RPBE": 0.47, "r²SCAN+rVV10": 0.39}, {"member": "6 atoms", "RPBE": 0.43, "r²SCAN+rVV10": 0.33}], "agreement": {"margin": 0.05, "r²SCAN+rVV10 against RPBE": {"on_each_member's_sign": {"agree": 5, "disagree": 0}, "on_each_pair's_order": {"agree": 5, "disagree": 0, "too_close_to_tell": 5}, "mean_difference": -0.03, "mean_absolute_difference_as_percent_of_the_mean_size": 15.8, "mean_absolute_difference_in_changes_between_members_as_percent_of_their_mean_size": 58.3}}}, {"quantity": "energy per atom over the bulk metal, in eV", "methods_and_checks": ["Slab DFT in our DFT code, on the lowest flat and heaped clusters that a search with learned potentials and DFT found. Each semilocal method relaxed those, and any hybrid's or VASP's values are single points. A positive binding is a gain. One that breaks or much stretches a bond of the slab counts as reacted, and is used only where no other was found, or where most clusters react. A cluster is heaped if an atom sits on top of others, or stands over 1.2 Å above one and clearly further from the slab, so an upright one counts. Any other is called flat, and can be tilted, puckered or even three-dimensional. Either may be a saddle. This method missed our own marks against measurements. In r²SCAN+rVV10, dimers' binding on metals had a median error of 47% (0.09 eV; always guessing the measured median gives 34%), too strong in 6 of 14, with the right sign in 10 of 11 changes over 0.1 eV. Lone atoms' binding, nearly all on metals, had a median error of 26% (0.53 eV; always guessing the measured median gives 15%), too strong in 21 of 26, with the right sign in 48 of 62 changes over 0.1 eV. Whether the flat cluster of six is the lower gave the observed wetting in 50 of 59 pairs, and wrongly said 'wets' in 9 and 'does not wet' in 0, while guessing that metals alone are wetted gets 50. No nitride, silica or passivated face was among these. The search can miss a form's lowest cluster, and the slab, its mesh or a sheet's cell can be too small. A search of twice the effort from another seed, on 25 random pairs whose surface mostly stays intact, ended over 0.1 eV lower for 8 of 129 structures and as much higher for 1 (by at most 1.2 eV, or 11% of that one's binding against free atoms). It found 6 forms that the first hadn't, and missed 3. With a denser mesh (and a metal one layer thicker) or a wider sheet, the binding per atom of 12 clusters of four against free atoms moved by at most 0.09 eV (2%). Heaped less flat moved by at most 0.11 eV (10% of its mean size), but for one case whose new search missed the lowest heap, by 2.0 eV."], "members": [{"member": "2 atoms", "RPBE": 0.77, "r²SCAN+rVV10": 0.73}, {"member": "3 atoms", "RPBE": 0.65, "r²SCAN+rVV10": 0.59}, {"member": "4 atoms", "RPBE": 0.61, "r²SCAN+rVV10": 0.56}, {"member": "5 atoms", "RPBE": 0.56, "r²SCAN+rVV10": 0.53}, {"member": "6 atoms", "RPBE": 0.53, "r²SCAN+rVV10": 0.52}], "agreement": {"margin": 0.04, "r²SCAN+rVV10 against RPBE": {"on_each_member's_sign": {"agree": 5, "disagree": 0}, "on_each_pair's_order": {"agree": 6, "disagree": 0, "too_close_to_tell": 4}, "mean_difference": -0.038, "mean_absolute_difference_as_percent_of_the_mean_size": 6.1, "mean_absolute_difference_in_changes_between_members_as_percent_of_their_mean_size": 21.1}}}, {"quantity": "heaped less flat, for the whole cluster (positive if flat is lower), in eV", "methods_and_checks": ["Slab DFT in our DFT code, on the lowest flat and heaped clusters that a search with learned potentials and DFT found. Each semilocal method relaxed those, and any hybrid's or VASP's values are single points. A positive binding is a gain. One that breaks or much stretches a bond of the slab counts as reacted, and is used only where no other was found, or where most clusters react. A cluster is heaped if an atom sits on top of others, or stands over 1.2 Å above one and clearly further from the slab, so an upright one counts. Any other is called flat, and can be tilted, puckered or even three-dimensional. Either may be a saddle. This method missed our own marks against measurements. In r²SCAN+rVV10, dimers' binding on metals had a median error of 47% (0.09 eV; always guessing the measured median gives 34%), too strong in 6 of 14, with the right sign in 10 of 11 changes over 0.1 eV. Lone atoms' binding, nearly all on metals, had a median error of 26% (0.53 eV; always guessing the measured median gives 15%), too strong in 21 of 26, with the right sign in 48 of 62 changes over 0.1 eV. Whether the flat cluster of six is the lower gave the observed wetting in 50 of 59 pairs, and wrongly said 'wets' in 9 and 'does not wet' in 0, while guessing that metals alone are wetted gets 50. No nitride, silica or passivated face was among these. The search can miss a form's lowest cluster, and the slab, its mesh or a sheet's cell can be too small. A search of twice the effort from another seed, on 25 random pairs whose surface mostly stays intact, ended over 0.1 eV lower for 8 of 129 structures and as much higher for 1 (by at most 1.2 eV, or 11% of that one's binding against free atoms). It found 6 forms that the first hadn't, and missed 3. With a denser mesh (and a metal one layer thicker) or a wider sheet, the binding per atom of 12 clusters of four against free atoms moved by at most 0.09 eV (2%). Heaped less flat moved by at most 0.11 eV (10% of its mean size), but for one case whose new search missed the lowest heap, by 2.0 eV."], "members": [{"member": "4 atoms", "RPBE": 1.12, "r²SCAN+rVV10": 1.62}, {"member": "5 atoms", "RPBE": 0.73, "r²SCAN+rVV10": 0.98}, {"member": "6 atoms", "RPBE": 0.23, "r²SCAN+rVV10": 0.22}], "agreement": {"margin": 0.05, "r²SCAN+rVV10 against RPBE": {"on_each_member's_sign": {"agree": 3, "disagree": 0}, "on_each_pair's_order": {"agree": 3, "disagree": 0}, "mean_difference": 0.247, "mean_absolute_difference_as_percent_of_the_mean_size": 36.5, "mean_absolute_difference_in_changes_between_members_as_percent_of_their_mean_size": 57.3}}}]}